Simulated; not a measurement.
{"material": "amorphous As₃₄Ge₂₃Se₂₃.₆S₁₉.₄", "family": "chalcogenide glasses", "design": {"Ge": 23, "As": 34, "Sb": 0, "Si": 0, "Ga": 0, "chalcogens": {"Se": 55, "S": 45}}, "nominal_atomic_percent": {"As": 34, "Ge": 23, "Se": 23.65, "S": 19.35}, "method": "One small cell of this glass, which a learned potential quenched from the melt. r²SCAN-D3 in the DFT code relaxed the atoms without spin, in a cell whose volume the potential had set, and HSE06 was run on the result. A gap lies between a cell's highest filled and lowest empty levels at Γ. The gap without tail states leaves about four orbitals per hundred atoms out of each band. The formation energy is from the elements' crystals, with no correction. The quench is many orders of magnitude faster than any real melt's, and the glass has no hydrogen or pores, so a deposited film may be denser or lighter. This composition may crystallise or unmix when it is really melted. In tests r²SCAN-D3 lowered the potential's resting cells by 20 to 75 meV/atom, so the potential's structures are approximate.", "check_against_measurements": "None of these values has been checked against measurements.", "atoms_in_the_cell": {"As": 28, "Ge": 19, "S": 16, "Se": 19}, "shows_crystalline_order": false, "formation_energy_ev_per_atom": -0.063, "r2scan_gap_ev": 0.719, "r2scan_gap_without_tail_states_ev": 1.499, "hse06_gap_ev": 1.117, "hse06_gap_without_tail_states_ev": 1.941, "relaxation": {"converged": true, "steps": 14, "energy_change_ev": -2.124, "largest_force_left_ev_per_angstrom": 0.051}, "structure_from_the_learned_potential": {"cubic_cell_side_angstrom": 13.194, "positions_angstrom": {"As": [[5.251, 0.333, 7.594], [1.398, 4.826, 1.556], [4.518, 4.622, 6.927], [8.338, 5.585, 0.88], [4.486, 8.494, 12.158], [12.504, 11.73, 7.793], [0.693, 0.289, 8.96], [7.17, 5.586, 10.123], [9.195, 2.722, 3.462], [5.009, 11.761, 12.444], [3.363, 2.913, 8.335], [6.582, 1.422, 5.77], [7.468, 6.642, 7.931], [0.823, 2.909, 3.051], [6.806, 3.784, 6.548], [3.622, 5.584, 10.715], [4.606, 7.71, 9.759], [7.415, 3.488, 1.867], [10.003, 4.162, 12.907], [2.294, 6.105, 3.495], [11.863, 0.012, 5.842], [5.263, 1.849, 9.578], [3.922, 3.326, 4.659], [3.61, 3.741, 1.222], [3.026, 1.847, 2.705], [1.634, 4.225, 4.984], [4.534, 5.121, 3.077], [0.053, 2.298, 12.891]], "Ge": [[10.147, 1.27, 1.622], [6.584, 8.233, 3.324], [2.498, 0.64, 11.883], [9.814, 2.835, 6.888], [9.436, 4.722, 10.565], [7.52, 11.132, 0.945], [11.043, 7.815, 10.728], [10.588, 8.758, 0.804], [9.637, 6.174, 2.892], [3.14, 9.656, 4.925], [1.416, 8.243, 10.687], [11.128, 11.826, 2.293], [5.982, 10.041, 5.962], [8.395, 8.815, 8.489], [12.272, 12.922, 10.842], [11.046, 10.103, 4.218], [9.851, 6.272, 7.03], [0.354, 10.577, 4.325], [7.002, 3.416, 8.95]], "S": [[4.376, 11.482, 5.319], [1.384, 6.016, 10.876], [11.227, 10.786, 0.236], [11.622, 1.875, 11.403], [4.528, 0.759, 12.812], [3.284, 1.215, 6.83], [11.046, 5.904, 9.453], [9.167, 2.73, 9.355], [12.671, 9.232, 10.159], [7.601, 10.025, 4.463], [4.346, 6.293, 12.755], [11.478, 7.084, 12.789], [1.311, 9.664, 6.187], [7.26, 11.96, 12.095], [1.769, 2.701, 11.436], [2.333, 9.119, 12.526]], "Se": [[10.606, 12.312, 9.097], [11.389, 7.974, 2.945], [0.821, 0.039, 0.272], [2.077, 9.76, 2.822], [8.171, 8.816, 0.937], [2.748, 8.791, 8.806], [8.962, 8.947, 10.775], [10.983, 4.303, 3.399], [0.736, 12.953, 4.631], [12.218, 2.096, 6.938], [7.994, 6.492, 4.518], [8.705, 12.548, 2.496], [6.798, 10.542, 8.138], [5.255, 11.126, 1.605], [10.307, 8.717, 7.095], [4.724, 7.981, 5.579], [8.4, 2.261, 13.142], [8.658, 0.629, 6.613], [2.516, 12.348, 10.032]]}}, "structure_relaxed_by_dft": {"cubic_cell_side_angstrom": 13.194, "positions_angstrom": {"As": [[5.163, 0.507, 7.656], [1.205, 4.668, 1.492], [4.543, 4.513, 6.305], [8.318, 5.552, 1.055], [4.033, 8.452, 12.73], [12.553, 11.63, 7.964], [0.531, 0.296, 9.088], [7.085, 5.669, 10.038], [9.872, 2.638, 3.508], [5.044, 11.714, 12.64], [3.353, 3.242, 8.126], [6.507, 1.429, 5.748], [7.397, 6.721, 7.879], [0.503, 2.684, 2.853], [6.885, 3.79, 6.298], [3.708, 5.71, 10.713], [4.685, 8.019, 10.317], [7.825, 3.35, 2.123], [9.978, 4.262, 12.919], [2.303, 5.729, 3.513], [11.957, 12.88, 5.884], [5.137, 2.191, 9.468], [3.874, 2.896, 4.574], [3.304, 3.438, 0.91], [2.445, 1.386, 2.071], [1.561, 3.753, 4.866], [4.417, 4.598, 2.839], [0.056, 2.641, 12.576]], "Ge": [[10.769, 1.177, 1.5], [6.598, 8.34, 3.524], [2.629, 0.679, 11.714], [9.782, 2.687, 6.295], [9.308, 4.753, 10.576], [7.683, 11.328, 1.059], [10.958, 7.765, 10.7], [10.69, 8.968, 0.859], [9.76, 6.253, 2.932], [3.126, 9.538, 5.087], [1.334, 8.209, 10.556], [11.335, 11.996, 2.45], [5.969, 10.201, 6.172], [8.336, 8.845, 8.497], [12.106, 12.969, 10.941], [11.024, 10.209, 4.301], [9.76, 6.372, 6.863], [0.384, 10.364, 4.374], [7.013, 3.554, 8.759]], "S": [[4.159, 11.437, 5.753], [1.464, 5.995, 10.456], [11.456, 10.945, 0.347], [11.594, 2.147, 11.284], [4.631, 0.753, 12.692], [3.08, 1.246, 7.075], [11.023, 5.85, 9.557], [9.071, 2.819, 9.429], [12.578, 9.09, 9.947], [7.468, 10.263, 4.562], [4.109, 6.164, 12.906], [11.375, 7.202, 12.83], [1.229, 9.174, 6.154], [7.258, 11.86, 12.124], [1.84, 2.657, 11.101], [1.864, 8.982, 12.584]], "Se": [[10.565, 12.279, 9.149], [11.534, 8.05, 2.912], [1.031, 0.308, 0.332], [2.238, 9.731, 2.908], [8.288, 9.0, 1.154], [2.996, 8.996, 9.048], [8.907, 8.904, 10.816], [11.311, 4.563, 3.496], [0.902, 12.69, 4.779], [12.117, 1.958, 6.516], [8.153, 6.561, 4.606], [8.873, 12.829, 2.458], [6.815, 10.699, 8.315], [5.457, 11.346, 1.822], [10.243, 8.8, 7.162], [4.911, 8.037, 5.759], [8.375, 2.457, 13.103], [8.593, 0.574, 6.64], [2.457, 12.278, 10.045]]}}, "run_times": ["a learned potential's quench at 0.5 K/ps in LAMMPS, 4 melts to a run, 4 runs (400 to 401 atoms): 4,633 to 7,018 s each on 4 vCPUs (AMD EPYC, Intel Xeon).", "a learned potential's quench of 6 small cells in LAMMPS (82 atoms): 343 s on 4 vCPUs (AMD EPYC).", "r²SCAN-D3 relaxation, 6 runs (82 to 83 atoms): 80 to 618 s each on 16 vCPUs (AMD EPYC, Intel Xeon).", "r²SCAN-D3 single point, 6 runs (82 to 83 atoms): 14 to 28 s each on 16 vCPUs (AMD EPYC, Intel Xeon).", "HSE06 single point, 6 runs (82 to 83 atoms): 29 to 64 s each on 16 vCPUs (AMD EPYC, Intel Xeon)."]}